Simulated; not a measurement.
{"formula": "RbOH·3H2O", "space_group": "P2_1/c", "property": "effective masses", "method": {"name": "r²SCAN+rVV10 without spin–orbit coupling or phonons, as the bare bands' conductivity masses, averaged over each edge's carriers at 300 K", "program": "The DFT code and BoltzTraP2 26.3.1", "known_error": "We have no test on bands as narrow as its holes', whose masses depend strongly on the functional, and whose real carriers often hop as small polarons, while in our tests the electrons' masses of 12 semiconductors were 8% off HSE06's."}, "notes": ["A carrier's mass is the harmonic mean over directions.", "The distance to the next band is the least at one k-point, among the states within 0.1 eV of the edge.", "The remaining notes are on the crystal's structure and ground state.", "The gap in r²SCAN+rVV10 is typically 20 to 30% too narrow, by our tests."], "caution": "The crystal's structure or ground state is in some doubt; see the notes after the results.", "values": {"electron_mass_mₑ": 0.5, "electron_masses_by_direction_mₑ": {"at 19° from [101]": 0.49, "across that direction": 0.5}, "electron_density_of_states_mass_mₑ": 0.49, "effective_density_of_conduction_states_at_300_K_per_cm3": 8.7e+18, "conduction_bottom_at": "Γ", "distance_to_the_next_conduction_band_eV": 1.42, "hole_mass_mₑ": 12, "hole_masses_by_direction_mₑ": {"at 16° from the normal to the bc plane": 6.0, "along b": 15, "at 16° from c": 46}, "hole_density_of_states_mass_mₑ": 16, "effective_density_of_valence_states_at_300_K_per_cm3": 1.6e+21, "valence_top_at": "Γ", "distance_to_the_next_valence_band_eV": 0.0}, "structure": {"cell": {"a": 7.993, "b": 5.637, "c": 12.22, "beta": 123.58}, "sites": [["Rb", "4e", 0.1702, 0.1535, 0.2429], ["O", "4e", 0.0335, 0.7044, 0.1158], ["O", "4e", 0.2643, 0.6894, 0.4235], ["O", "4e", 0.309, 0.4488, 0.1015], ["O", "4e", 0.4894, 0.0524, 0.1516], ["H", "4e", 0.0929, 0.1611, 0.4677], ["H", "4e", 0.1383, 0.6211, 0.1111], ["H", "4e", 0.3249, 0.5546, 0.0453], ["H", "4e", 0.3316, 0.6058, 0.5083], ["H", "4e", 0.3447, 0.6429, 0.3882], ["H", "4e", 0.421, 0.286, 0.6311], ["H", "4e", 0.4405, 0.5237, 0.2511]], "relaxed_in": "r²SCAN+rVV10", "starting_structure": "a guess, made by putting other elements into another crystal's structure, and relaxing or resizing it with learned potentials"}, "ground_state": {"method": "r²SCAN+rVV10", "program": "dft", "energy_above_hull_meV_per_atom": 5, "magnetic_order": "none"}, "notes_on_the_results": {"notes": ["The remaining notes are on the crystal's structure and ground state.", "The crystal's relaxation moved far from the starting structure."]}, "run_times": {"this_property": ["r²SCAN+rVV10 single point with band energies, 5 runs (48 atoms, 24 k-points): from 7 s (bands at 39 k-points) to 29 s (bands at 320 k-points) on 16 vCPUs (AMD EPYC), summing to 99 s.", "BoltzTraP2, band interpolation and Boltzmann transport (48 atoms, 9 bands, 486 irreducible k-points): 4 s on 4 vCPUs (Intel Xeon).", "Together these used 27 vCPU-minutes."]}}